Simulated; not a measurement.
{"property": "local vibrational modes of a defect", "host": "θ-Al₂O₃", "formula": "Al2O3", "defect": "Si on a site of Al paired with a vacancy of O", "symbol": "Si_Al–v_O", "charge": "-1", "space_group_of_the_host": "C2/m", "series": ["Local modes of Si on a site of Al paired with another defect, in θ-Al₂O₃", "Local modes of Si_Al–v_O in θ-Al₂O₃, by charge", "Local modes of Si_Al–v_O(-1) across hosts"], "method": "Every value is calculated by DFT, and not measured, in the plane-wave PAW program VASP 6.6.1, and is in the meta-GGA r²SCAN unless it's under another method's name. The cell has 100 sites, on the lattice of r²SCAN in our DFT code, with one mean-value k-point, a cutoff of 500 eV and the PAW files Al, O_GW_new and Si. Its charge has a uniform background, and its forces no correction for that. Each run began with a rough one in PBEsol, from neutral atoms, whose mismatch in charge can set off a BRMIX warning there. The form and spin that it starts from were the lowest at this charge in HSE06, in a search of many sites, shapes and spins in our DFT code, on an earlier build, in which this charge is stable for some Fermi levels. That leaves out states whose carrier spreads into the host's bands. Such a search misses a lower form in about 4% of cases. r²SCAN relaxed that start, and moved the light atom (Si#1) by ±0.02 Å along three axes. The other force constants began as the perfect supercell's in r²SCAN, with guessed springs for new bonds. Those that a local mode needs were then calculated, by further moves along it, until at least 95% of it lay along calculated moves. That analysis is by our own code. To compare methods, the screened hybrid HSE06 and the GGAs PBEsol and RPBE were each set to relax the defect in that cell, and to move one light atom there along its stiffest axis. All keep that one lattice. Each method's own would change its values. There is no dispersion term, spin–orbit coupling, temperature or zero-point expansion of the lattice.", "lab_check": "For modes of heavier atoms, r²SCAN passed a check against 45 measured lines in semiconductors, with none in an oxide. It found no mode for one. Its harmonic values of the rest were 2.0% off on average and 9% at worst, and its changes between defects in one host were 8% off, with the right sign in 269 of the 270 that were over 3%. HSE06 was about 2% off, and PBEsol and RPBE 3 to 4% too low. Over both H and heavier atoms, 45 isotope shifts were 4.6% off. Most of the measured lines were read in abstracts, reviews and tables, and no mode in a gap of the host's bands was among them.", "known_error": "In 95 defects in oxides, nitrides and other crystals with wide gaps, a cell of about twice this size changed local modes by 0.5% on average and 2.6% at most, but for one that relaxed otherwise. A 2×2×2 k-mesh changed those of about 120 defects by 0.2% on average and 3% at most. Harder PAW files at 950 eV changed 115 defects' modes by 0.5% on average and 7% at most. Moving every atom changed three defects' by at most 0.2%. A mode near a band's edge can count as local in one cell and not in another, and one can be missed if it's weakly localised, above all in a gap, or if it lies mostly on a displaced neighbour. Under 1,000 cm⁻¹ HSE06's values, which come from its forces, are now and then rough. ", "definitions": "A local mode here lies outside the perfect crystal's phonon bands (over 1% above their top, or in a gap and 2.5% clear of them), and has at least 30% of its kinetic energy on the light atoms and their neighbours. The defect's other atoms may have modes of their own, which are given apart, and only where they were calculated and lie over 2% above the bands. The point group is that of the atoms within about 3 Å of the defect, to 0.05 Å. Modes that it makes degenerate are given as one, at their mean, since the cell's shape and its k-points can split them, and can lower the point group too. Wavenumbers are harmonic unless they're called anharmonic, and are for each element's commonest isotope. Whether a mode shows in infrared absorption or Raman scattering isn't calculated. A light atom's force constants and own wavenumbers are with every other atom held, along its three principal axes, and aren't lines of a spectrum. Its quartiles are those of the wavenumbers among which its kinetic energy along that axis is shared once all atoms move. Inside the host's bands these are rough, since they rest mostly on the perfect crystal's force constants, and are no sharp lines. A small v is a vacancy.", "structure_in_r²SCAN": {"shape": "One Si lies on a 4-fold site of Al, with 3 O at 1.71 to 1.78 Å and 1 Al at 2.40 Å. A 3-fold site of O is empty, 1.70 Å from the Si.", "point_group": "C1", "atoms_Å": {"Si#1": "0.000 0.000 0.000", "O#2": "-0.258 0.283 -1.669", "O#3": "0.987 1.434 0.313", "O#4": "-1.176 0.333 1.298", "Al#5": "0.445 -2.357 0.120"}, "largest_force_left_eV/Å": 0.008}, "electrons_in_r²SCAN": {"net_spin_μB": 0, "least_gap_within_one_spin_at_the_k_point_eV": 1.77, "energies_of_other_net_spins_above_it_unrelaxed_eV": {"2 μB": 1.63}}, "top_of_the_host's_phonon_bands_in_r²SCAN": "955 cm⁻¹, from the force constants of a perfect cell of 190 sites. Those lack the long-range field of the longest longitudinal optical waves, which may lie higher, or in a gap. Without that field a gap among the optical bands can also close, and a mode in it then isn't listed.", "local_modes": "In r²SCAN none was found about Si#1, whose motion is shared among the host's own modes, or only weakly localised.", "light_atoms_in_r²SCAN": [{"atom": "Si#1", "neighbours_Å": {"O#2": 1.713, "O#3": 1.769, "O#4": 1.783, "Al#5": 2.402}, "principal_axes": [{"axis": "0.03 -0.75 0.66", "force_constant_eV/Å²": 26.7, "own_wavenumber_cm⁻¹": 510, "quartiles_cm⁻¹": [290, 450, 620]}, {"axis": "-0.14 0.66 0.74", "force_constant_eV/Å²": 25.1, "own_wavenumber_cm⁻¹": 494, "quartiles_cm⁻¹": [300, 430, 620]}, {"axis": "0.99 0.11 0.08", "force_constant_eV/Å²": 16.7, "own_wavenumber_cm⁻¹": 402, "quartiles_cm⁻¹": [260, 330, 450]}]}], "own_wavenumber_of_Si#1_along_its_stiffest_axis": {"by_method_cm⁻¹": {"r²SCAN": 510, "HSE06": 517, "PBEsol": 496, "RPBE": 503}, "methods'_range_as_%_of_their_mean": 4.2}, "bonds_by_method_Å": {"mean from Si#1 to O#2 and O#3": {"r²SCAN": 1.741, "HSE06": 1.733, "PBEsol": 1.748, "RPBE": 1.747}}, "host_crystal": {"primitive_cell_Å": ["0.0000 2.9100 0.0000", "-1.3533 0.0000 5.4554", "5.9045 -1.4550 -0.0128"], "supercell_matrices": {"100 sites": [[-2, 1, 1], [-3, -1, -1], [0, -2, 0]]}}, "run_times": ["r²SCAN relaxation, force constants and local modes, in VASP, in the small cell (99 atoms): 1,593 s on 16 vCPUs (AMD EPYC).", "HSE06 relaxation and displacements, in VASP, in the small cell (99 atoms): 1,208 s on 32 vCPUs (Intel Xeon).", "PBEsol relaxation and displacements, in VASP, in the small cell (99 atoms): 428 s on 16 vCPUs (AMD EPYC).", "RPBE relaxation and displacements, in VASP, in the small cell (99 atoms): 412 s on 16 vCPUs (AMD EPYC).", "r²SCAN single point at another spin, in VASP, in the small cell (99 atoms): 176 s on 16 vCPUs (AMD EPYC)."]}